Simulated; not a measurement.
{"formula": "Cs3InBr6", "space_group": "P4_2/m", "property": "effective masses", "method": {"name": "r²SCAN+rVV10 without spin–orbit coupling or phonons, as the bare bands' conductivity masses, averaged over each edge's carriers at 300 K", "program": "The DFT code and BoltzTraP2 26.3.1", "known_error": "We have no test on bands as narrow as its holes', whose masses depend strongly on the functional, and whose real carriers often hop as small polarons, while in our tests the electrons' masses of 12 semiconductors were 8% off HSE06's."}, "notes": ["A carrier's mass is the harmonic mean over directions.", "The distance to the next band is the least at one k-point, among the states within 0.1 eV of the edge.", "Spin–orbit coupling on its heavy atoms can change the masses markedly.", "The remaining notes are on the crystal's structure and ground state.", "The gap of a halide in r²SCAN+rVV10 is typically 25 to 35% too narrow, by our tests."], "caution": "The crystal's structure or ground state is in some doubt; see the notes after the results.", "structure": {"cell": {"a": 9.625, "c": 7.876}, "sites": [["Cs", "2a", 0, 0, 0], ["Cs", "4j", 0.4085, 0.2375, 0], ["In", "2c", 0, 0.5, 0], ["Br", "4j", 0.2649, 0.5832, 0], ["Br", "8k", 0.0654, 0.3113, 0.2424]], "relaxed_in": "r²SCAN+rVV10", "starting_structure": "a guess, made by putting other elements into another crystal's structure, and relaxing or resizing it with learned potentials"}, "values": {"electron_mass_mₑ": 0.65, "electron_masses_by_direction_mₑ": {"in the ab plane": 0.73, "along c": 0.53}, "electron_density_of_states_mass_mₑ": 0.61, "effective_density_of_conduction_states_at_300_K_per_cm3": 1.2e+19, "conduction_bottom_at": "Γ", "distance_to_the_next_conduction_band_eV": 0.17, "hole_mass_mₑ": 6.9, "hole_masses_by_direction_mₑ": {"in the ab plane": 6.7, "along c": 7.4}, "hole_density_of_states_mass_mₑ": 7.6, "effective_density_of_valence_states_at_300_K_per_cm3": 5.2e+20, "valence_top_at": "R", "distance_to_the_next_valence_band_eV": 0.0}, "ground_state": {"method": "r²SCAN+rVV10", "program": "dft", "energy_above_hull_meV_per_atom": 0, "magnetic_order": "none"}, "notes_on_the_results": {"notes": ["The remaining notes are on the crystal's structure and ground state.", "Learned potentials relaxed some other structures of this formula and put them higher, and DFT didn't calculate them, so one may still be lower."]}, "run_times": {"this_property": ["r²SCAN+rVV10 single point with band energies, 5 runs (20 atoms, 3×3×3 k-mesh): from 10 s (bands at 15 k-points) to 80 s (bands at 320 k-points) on 16 vCPUs, summing to 4.2 min.", "BoltzTraP2, band interpolation and Boltzmann transport (20 atoms, 13 bands, 355 irreducible k-points): 4 s on 4 vCPUs (AMD EPYC).", "Together these used 67 vCPU-minutes."]}}